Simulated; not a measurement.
{"material": "Pm-3m NiAl(110) on Pnma LaScO₃(100)", "family": "metals on semiconductors and insulators", "design": {"substrate": "LaScO3", "film": "NiAl", "fit": 1}, "method": "One abrupt interface between two stoichiometric slabs in vacuum, at 0 K, with the film strained to the substrate. Indices are on the axes of each space group's standard setting. Each crystal was relaxed beforehand in r²SCAN+rVV10 in VASP. The learned potential PET-MAD ranked its faces and endings, and with D3 chose the arrangement, and but for magnetic metals and some other magnets set the film's thinning and inner displacements and each slab's far face, which DFT holds as they are. r²SCAN+rVV10 in our DFT code (PAW, 480 eV, dipole correction) relaxed up to 6 Å on each side of the interface, and the same atoms of each slab alone, for up to three pairs of endings. The values are those of the pair with the highest work of separation less the cost of its two cuts, which is the potential's less what the bare slabs gain in DFT. Band edges are those of the unstrained bulk crystals in HSE06, plus any spin–orbit shift from r²SCAN in VASP, lined up by the atoms' potentials in each slab's middle, and followed to the interface along any field there.", "check_against_measurements": {"summary": "The barriers were compared with published measurements on 249 pairs, whatever face was measured and with a pair's two barriers related by its measured gap, and were 0.45 eV off for electrons and 0.53 for holes (root mean square), with the largest misses on wide gaps. Their differences between two substrates under one metal beat predicting none, though for electrons only narrowly without the gaps of over 5 eV, but those between two metals on one substrate didn't: they were 0.44 eV off against 0.38, though 70% of those measured at 0.2 eV or more had the right sign. The works were compared with those of 62 pairs, mostly from liquid drops on ceramics or glass and then raised by 28% (the median by which the solid metals' calculated surface energies exceed their liquids' measured surface tensions), and were 0.76 J/m² too high on average, most of all on nitrides, SiC and diamond, and their differences were worse than predicting none (1.04 against 0.54 J/m²). The dipole is unchecked. Where two metals' barriers were calculated to differ by 0.65 eV or more, the measured difference was typically a third of that, so a ranking of metals is the calculation's, and may not hold in real contacts. The 25 electron barriers that were calculated at 0.6 eV or less, with 1.5 eV or more for holes, were 0.5 eV too low on average. About a fifth of the library was added after this comparison: most of its magnets, ordered alloys and semimetals, every crystal of over 24 atoms, and those with Pr, Nd or a noble gas. Eleven electron barriers with those metals, seven of them Cr's, were then 0.77 eV off, or 0.43 without Cr on BN, which was 2.2 eV too low. Three more were stopped unfinished.", "properties": {"electron barrier": {"bar": "missed, with an error in a change of substrate of 0.63 eV, against a bar of 0.40 and 1.31 for predicting no change", "least_change_taken_as_resolved": "0.65 eV"}, "hole barrier": {"bar": "missed, with an error in a change of substrate of 0.80 eV, against a bar of 0.40 and 1.71 for predicting no change", "least_change_taken_as_resolved": "0.8 eV"}}, "failed": {"a barrier's change between two metals on one substrate": "an error of 0.44 eV, against a bar of 0.40 and 0.38 for predicting no change", "work of separation": "an error in a change of 1.04 J/m², against a bar of 0.45 and 0.54 for predicting no change"}}, "known_limit": "Against measurements of liquid metals on crystals with a gap, this method's works of separation did worse than predicting no change. They are those of ideal, clean faces, and can be many times the measured ones, above all on diamond, SiC and nitrides.", "warnings": ["Nothing tests how far the two crystals would react in time, or whether this interface could be grown. Other faces, endings or oxygen contents can give very different values."], "substrate": {"formula": "LaScO3", "space_group": "Pnma", "lattice_lengths_A": [5.786, 8.083, 5.672], "face": "(100)", "cells_in_the_ending": 1, "outer_planes_before_relaxing": "O₂, LaSc₂O at 1.1 Å, LaO at 1.4 Å, O₂ at 2.4 Å", "on_the_relaxed_bare_face": "each element's outermost atom lies at a depth of 0.0 Å for O, 0.7 Å for La and 0.9 Å for Sc", "hse06_gap_eV": 5.84, "r2scan_rvv10_gap_without_spin_orbit_coupling_eV": 4.51, "spin_orbit_coupling_included": true, "bare_ionisation_energy_eV": 6.97, "bare_electron_affinity_eV": 1.13}, "film": {"formula": "NiAl", "space_group": "Pm-3m", "lattice_lengths_A": [2.857, 2.857, 2.857], "face": "(110)", "cells_in_the_ending": 1, "outer_planes_before_relaxing": "NiAl, NiAl at 2.0 Å", "on_the_relaxed_bare_face": "each element's outermost atom lies at a depth of 0.0 Å for Al and 0.2 Å for Ni", "note": "The lattice lengths are the unstrained crystal's, and the bare levels the strained film's.", "bare_work_function_eV": 4.86}, "fit": "4 cells of NiAl(110) on 1 of LaScO₃(100), with [001] along [001], in 45.8 Å² and 118 atoms; the film is strained by +0.0% and −0.7% in the plane and +0.5% along its normal", "values": {"electron_barrier_eV": 2.3, "hole_barrier_eV": 3.54, "work_of_separation_J_per_m2": 1.55, "shortest_distance_across_A": 1.82, "interface_dipole_eV": 1.43}, "standard_errors": {}, "definitions": {"electron_barrier_eV": "The substrate's conduction edge less the Fermi level.", "hole_barrier_eV": "The Fermi level less the substrate's valence edge.", "work_of_separation_J_per_m2": "The energy to part the interface into two relaxed slabs, with the film still strained.", "shortest_distance_across_A": "The shortest distance between an atom of the substrate and one of the film.", "interface_dipole_eV": "How far joining raises the film's levels against the substrate's, from where a common vacuum level puts them."}, "search": ["the learned potential PET-MAD, with D3's dispersion, relaxed 32 placings, and has a work of separation of 1.59 J/m² for this one", "LaScO₃ ends, before relaxing and in one cell of its face, in O₂, LaSc₂O at 1.1 Å, LaO at 1.4 Å, O₂ at 2.4 Å", "NiAl ends, before relaxing and in one cell of its face, in NiAl, NiAl at 2.0 Å"], "other_endings": [], "bonding": "shortest distance across 1.82 Å (Al–O, the film's atom first); contacts within 1.17 times their covalent radii and 0.7 Å of both atoms' shortest: Al–O 4.4 per nm² at 1.82 Å, Ni–La 4.4 per nm² at 3.02–3.46 Å, Al–Sc 4.4 per nm² at 3.34 Å", "structure": {"cell_A": [[5.672, 0.0, 0.0], [0.0, 8.083, 0.0], [0.0, 0.0, 44.8]], "symbols": "O O La O Sc Sc O La O O O O La O Sc Sc O La O O O O La O Sc Sc O La O O O O La O Sc Sc O La O O O O La O Sc Sc O La O O O O La O Sc Sc O La O O O O La O Sc Sc O La O O Ni Al Ni Al Ni Al Ni Al Ni Al Ni Al Ni Al Ni Al Ni Al Ni Al Ni Al Ni Al Ni Al Ni Al Ni Al Ni Al Ni Al Ni Al Ni Al Ni Al Ni Al Ni Al Ni Al Ni Al", "substrate_atoms": 70, "positions_from_the_learned_potential_A": [[3.72, 3.93, 6.72], [3.72, 0.12, 6.72], [2.95, 6.07, 7.44], [0.51, 2.02, 7.35], [5.5, 0.1, 7.66], [5.5, 3.95, 7.66], [5.27, 6.06, 7.74], [2.81, 2.03, 7.75], [1.64, 4.44, 8.76], [1.64, 7.68, 8.76], [4.56, 3.64, 9.37], [4.56, 0.4, 9.37], [0.1, 6.06, 10.2], [2.28, 2.02, 10.27], [2.81, 0.01, 10.46], [2.81, 4.03, 10.46], [3.38, 6.06, 10.59], [5.62, 2.02, 10.78], [1.16, 4.47, 11.66], [1.16, 7.66, 11.66], [3.99, 3.61, 12.19], [3.99, 0.43, 12.19], [2.77, 6.06, 13.12], [0.56, 2.02, 13.19], [0.0, 0.0, 13.37], [0.0, 4.04, 13.37], [5.11, 6.06, 13.56], [2.9, 2.02, 13.63], [1.68, 4.47, 14.55], [1.68, 7.66, 14.55], [4.52, 3.61, 15.09], [4.52, 0.43, 15.09], [0.06, 6.06, 16.01], [2.27, 2.02, 16.08], [2.84, 0.0, 16.27], [2.84, 4.04, 16.27], [3.4, 6.06, 16.45], [5.61, 2.02, 16.52], [1.16, 4.47, 17.45], [1.16, 7.66, 17.45], [3.99, 3.61, 17.98], [3.99, 0.43, 17.98], [2.77, 6.06, 18.91], [0.56, 2.02, 18.97], [0.0, 0.0, 19.16], [0.0, 4.04, 19.16], [5.11, 6.06, 19.35], [2.9, 2.02, 19.41], [1.68, 4.47, 20.34], [1.68, 7.66, 20.34], [4.51, 3.63, 20.87], [4.51, 0.41, 20.87], [0.03, 6.06, 21.79], [2.31, 2.02, 21.86], [2.84, 8.08, 22.04], [2.84, 4.05, 22.04], [3.36, 6.06, 22.25], [5.63, 2.02, 22.26], [1.1, 4.38, 23.14], [1.1, 7.74, 23.14], [3.94, 3.67, 23.82], [3.95, 0.37, 23.82], [2.87, 6.06, 24.71], [0.44, 2.02, 24.65], [0.05, 8.02, 24.83], [0.04, 4.09, 24.83], [5.19, 6.06, 24.81], [2.75, 2.02, 25.13], [1.82, 4.23, 25.87], [1.81, 7.89, 25.87], [3.09, 8.08, 37.94], [4.51, 2.02, 38.08], [3.09, 2.02, 35.96], [4.51, 8.08, 36.01], [3.09, 8.08, 33.98], [4.51, 2.02, 33.97], [3.09, 2.02, 31.95], [4.51, 8.08, 31.96], [3.07, 0.0, 29.94], [4.52, 2.02, 29.96], [3.1, 2.02, 28.06], [4.5, 0.02, 27.93], [3.09, 4.04, 37.94], [4.51, 6.06, 38.08], [3.09, 6.06, 35.96], [4.51, 4.04, 36.01], [3.09, 4.04, 33.98], [4.51, 6.06, 33.97], [3.09, 6.06, 31.95], [4.51, 4.03, 31.96], [3.07, 4.03, 29.94], [4.52, 6.06, 30.0], [3.17, 6.06, 28.1], [4.5, 4.01, 27.93], [0.26, 8.08, 37.94], [1.67, 2.02, 38.08], [0.25, 2.02, 35.96], [1.67, 8.08, 36.01], [0.26, 8.08, 33.98], [1.67, 2.02, 33.97], [0.26, 2.02, 31.95], [1.67, 8.08, 31.96], [0.28, 8.08, 29.93], [1.65, 2.02, 29.93], [0.24, 2.01, 27.98], [1.69, 8.04, 27.67], [0.26, 4.04, 37.94], [1.67, 6.06, 38.08], [0.25, 6.06, 35.96], [1.67, 4.04, 36.01], [0.26, 4.04, 33.98], [1.67, 6.06, 33.97], [0.26, 6.06, 31.96], [1.67, 4.04, 31.96], [0.28, 4.03, 29.93], [1.66, 6.06, 29.92], [0.17, 6.05, 28.04], [1.69, 4.07, 27.67]], "relaxed_positions_A": [[3.72, 3.93, 6.72], [3.72, 0.12, 6.72], [2.95, 6.07, 7.44], [0.51, 2.02, 7.35], [5.5, 0.1, 7.66], [5.5, 3.95, 7.66], [5.27, 6.06, 7.74], [2.81, 2.03, 7.75], [1.64, 4.44, 8.76], [1.64, 7.68, 8.76], [4.56, 3.64, 9.37], [4.56, 0.4, 9.37], [0.1, 6.06, 10.2], [2.28, 2.02, 10.27], [2.81, 0.01, 10.46], [2.81, 4.03, 10.46], [3.38, 6.06, 10.59], [5.62, 2.02, 10.78], [1.16, 4.47, 11.66], [1.16, 7.66, 11.66], [3.99, 3.61, 12.19], [3.99, 0.43, 12.19], [2.77, 6.06, 13.12], [0.56, 2.02, 13.19], [0.0, 0.0, 13.37], [0.0, 4.04, 13.37], [5.11, 6.06, 13.56], [2.9, 2.02, 13.63], [1.68, 4.47, 14.55], [1.68, 7.66, 14.55], [4.52, 3.61, 15.09], [4.52, 0.43, 15.09], [0.06, 6.06, 16.01], [2.27, 2.02, 16.08], [2.84, 0.0, 16.27], [2.84, 4.04, 16.27], [3.4, 6.06, 16.45], [5.61, 2.02, 16.52], [1.16, 4.47, 17.45], [1.16, 7.66, 17.45], [3.99, 3.61, 17.98], [3.99, 0.43, 17.98], [2.77, 6.06, 18.91], [0.56, 2.02, 18.97], [0.0, 0.0, 19.16], [0.0, 4.04, 19.16], [5.11, 6.06, 19.35], [2.9, 2.02, 19.41], [1.68, 4.47, 20.34], [1.68, 7.66, 20.34], [4.51, 3.64, 20.87], [4.51, 0.4, 20.87], [0.04, 6.06, 21.82], [2.32, 2.02, 21.87], [2.84, 8.08, 22.04], [2.84, 4.05, 22.04], [3.33, 6.06, 22.23], [5.63, 2.02, 22.26], [1.11, 4.36, 23.15], [1.11, 7.76, 23.15], [3.93, 3.68, 23.82], [3.93, 0.36, 23.82], [2.86, 6.06, 24.71], [0.41, 2.02, 24.64], [0.04, 8.03, 24.83], [0.04, 4.1, 24.83], [5.19, 6.06, 24.71], [2.72, 2.02, 25.11], [1.8, 4.22, 25.88], [1.8, 7.9, 25.88], [3.12, 8.08, 38.01], [4.54, 2.02, 38.15], [3.12, 2.02, 36.02], [4.54, 8.08, 36.08], [3.12, 8.08, 34.05], [4.54, 2.02, 34.04], [3.12, 2.02, 31.99], [4.54, 8.08, 32.01], [3.1, 0.0, 29.98], [4.56, 2.02, 30.01], [3.14, 2.02, 28.1], [4.53, 0.02, 27.96], [3.12, 4.04, 38.01], [4.54, 6.06, 38.15], [3.12, 6.06, 36.02], [4.54, 4.04, 36.08], [3.12, 4.04, 34.05], [4.54, 6.06, 34.04], [3.11, 6.06, 32.01], [4.54, 4.04, 32.01], [3.1, 4.03, 29.98], [4.55, 6.06, 30.06], [3.21, 6.06, 28.16], [4.53, 4.02, 27.96], [0.28, 8.08, 38.01], [1.7, 2.02, 38.15], [0.28, 2.02, 36.02], [1.7, 8.08, 36.08], [0.28, 8.08, 34.05], [1.7, 2.02, 34.04], [0.29, 2.02, 32.0], [1.7, 8.08, 32.01], [0.31, 8.08, 29.96], [1.69, 2.02, 29.96], [0.26, 2.02, 28.04], [1.72, 8.04, 27.69], [0.28, 4.04, 38.01], [1.7, 6.06, 38.15], [0.28, 6.06, 36.02], [1.7, 4.04, 36.08], [0.28, 4.04, 34.05], [1.7, 6.06, 34.04], [0.3, 6.06, 32.02], [1.7, 4.04, 32.01], [0.31, 4.04, 29.96], [1.7, 6.06, 29.96], [0.19, 6.06, 28.11], [1.72, 4.08, 27.69]], "largest_force_eV_per_A": 0.025}, "run_times": ["structure search with the learned potential PET-MAD and D3 (118 atoms): 219 s on 16 vCPUs (AMD EPYC).", "r²SCAN+rVV10 potentials and edges of a bulk crystal in our DFT code (20 atoms): 11 s on 16 vCPUs (AMD EPYC).", "HSE06 band edges of a bulk crystal in our DFT code (20 atoms): 10 s on 60 vCPUs (AMD EPYC).", "r²SCAN+rVV10 relaxation of a slab in our DFT code, 3 runs (48 to 118 atoms): 47 to 194 s each on 16 vCPUs (AMD EPYC, Intel Xeon).", "r²SCAN+rVV10 single point of a slab in our DFT code, 3 runs (48 to 118 atoms): 17 to 186 s each on 16 vCPUs (AMD EPYC, Intel Xeon)."]}